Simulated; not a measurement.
{"title": "Li dissolved in Ti₃SiC₂", "series": ["Guests in Ti₃SiC₂, between the sites", "Guests in Ti₃SiC₂, on the Si site", "Guests in Ti₃SiC₂, on the Ti site", "Li in conducting carbides, between the sites", "Li in conducting carbides, on a metal's site", "Li in conducting carbides, on a non-metal's site"], "method": "Plane-wave PAW DFT in our DFT code, in a neutral periodic cell of the ideal crystal, of fixed size, at 0 K, with no zero-point energy or spin–orbit coupling. The learned potential PET-OMat-S 1.0 proposed starting structures, and gives none of the values. r²SCAN relaxed them with quicker settings: a 2×2×2 k-mesh, a smearing of 0.2 eV, coarser grids, larger cores for a host's late metals, and plane waves that fade out around 390 eV. r²SCAN's energies are single points at those structures, on a 6×6×4 mesh (interpolated from a coarser one) with that cutoff at 390 eV and a search for lower electronic and magnetic states, and are extrapolated from a smearing of 0.1 eV to none. PBEsol, RPBE and optB86b-vdW gave single points on the coarse mesh, with spin only where r²SCAN has moments and with those structures stretched to each one's own lattice, and take r²SCAN's correction for the mesh.", "definitions": "A solution energy is that of putting one guest atom in the crystal, and is positive where that costs energy. The guest comes from body-centred cubic Li. A removed host atom joins its own pure element (hexagonal close-packed Ti; diamond-cubic Si; diamond), so energies for different sites aren't for one equilibrium. A relaxation volume is by how much the defect would swell the crystal at a fixed shape (which the bulk modulus also assumes), from the cell's pressure. The strain energy is roughly what that swelling would take off the solution energy, and hasn't been taken off.", "known_errors": "These solution energies haven't been checked against measurements. In tests, a final mesh 1.6 times as dense moved 9 solution energies by 0.03 eV on average (0.9% of their size, and 0.06 eV at most). Cells of twice the size moved 15 solution energies by 0.05 eV on average (1.4% of their size, and 0.19 eV at most). VASP in our DFT code's place moved 9 solution energies by 0.01 eV on average (0.3% of their size, and 0.03 eV at most).", "host": {"name": "Ti₃SiC₂", "structure": "layered MAX phase", "space_group": "P6_3/mmc (194)", "r²SCAN lattice constants, Å": [3.067, 3.067, 17.681], "r²SCAN bulk modulus, GPa": 193, "supercell": "192 sites, at least 12.27 Å from their images", "formation energy, eV per atom": {"r²SCAN": -0.97, "PBEsol": -0.93, "RPBE": -0.86, "optB86b-vdW": -0.93}, "r²SCAN mean Bader charges, e": {"Ti": 1.62, "Si": -1.04, "C": -1.92}}, "sites": {"on the Ti site": {"solution energy, eV": {"against pure Ti": {"r²SCAN": 3.05, "PBEsol": 3.24, "RPBE": 2.87, "optB86b-vdW": 3.03}}, "agreement": "r²SCAN, PBEsol, RPBE and optB86b-vdW put it from 2.87 to 3.24 eV, a spread of 12% of r²SCAN's value.", "in r²SCAN": {"guest's nearest atoms' distances, Å": {"C": [2.11, 2.11, 2.11], "Si": [2.73, 2.73]}, "guest's Bader charge, e": 0.86, "guest's Bader volume, Å³": 2.9, "guest's moment, μB": 0.0, "relaxation volume, Å³": 1.1, "those distances in the perfect crystal, Å": {"C": [2.09, 2.09, 2.09], "Si": [2.7, 2.7, 2.7]}, "guest's distance from the site, Å": 0.08, "largest move of a host atom, Å": 0.06, "strain energy of the fixed cell, eV": 0.0, "atoms around the guest (x y z from it, Å)": "C 0.00 -1.83 1.06; C 1.58 0.91 1.06; C -1.58 0.91 1.06; Si -0.01 1.72 -2.12; Si -1.49 -0.86 -2.12; Si 1.51 -0.87 -2.12; Ti -1.52 -0.87 2.30; Ti 0.00 1.75 2.30; Ti 1.52 -0.88 2.30; Ti 1.53 2.62 -0.06; Ti -1.51 -2.63 -0.06; Ti 1.51 -2.63 -0.06; Ti 3.03 0.01 -0.06; Ti -3.03 0.01 -0.06; Ti -1.53 2.62 -0.06", "each Wyckoff site's energy over the lowest, with the quicker settings, eV": [["2a", 1.5], ["4f", 0.0]]}}, "on the Si site": {"solution energy, eV": {"against pure Si": {"r²SCAN": 1.33, "PBEsol": 1.72, "RPBE": 1.32, "optB86b-vdW": 1.53}}, "agreement": "r²SCAN, PBEsol, RPBE and optB86b-vdW put it from 1.32 to 1.72 eV, a spread of 30% of r²SCAN's value.", "in r²SCAN": {"guest's nearest atoms' distances, Å": {"Ti": [2.76, 2.76, 2.77, 2.77, 2.77, 2.77], "Si": [2.87, 2.88, 2.88, 2.88, 2.88, 2.88]}, "guest's moment, μB": 0.0, "relaxation volume, Å³": 4.4, "those distances in the perfect crystal, Å": {"Ti": [2.7, 2.7, 2.7, 2.7, 2.7, 2.7], "Si": [3.07, 3.07, 3.07, 3.07, 3.07, 3.07]}, "guest's distance from the site, Å": 0.01, "largest move of a host atom, Å": 0.2, "strain energy of the fixed cell, eV": 0.01, "atoms around the guest (x y z from it, Å)": "Ti -1.53 0.89 -2.12; Ti -1.53 0.89 2.12; Ti 1.54 0.88 2.12; Ti 0.01 -1.78 -2.12; Ti 0.01 -1.78 2.12; Ti 1.54 0.88 -2.12; Si -1.40 -2.51 0.00; Si 1.48 2.47 0.00; Si 2.88 0.02 0.00; Si 1.42 -2.51 0.00; Si -2.88 0.05 0.00; Si -1.48 2.47 0.00"}}, "added, as an interstitial": {"solution energy, eV": {"r²SCAN": 1.27, "PBEsol": 1.31, "RPBE": 1.28, "optB86b-vdW": 1.34}, "agreement": "r²SCAN, PBEsol, RPBE and optB86b-vdW put it from 1.27 to 1.34 eV, a spread of 6% of r²SCAN's value.", "in r²SCAN": {"form": "The guest lies off the sites, 1.76 Å from the nearest.", "guest's nearest atoms' distances, Å": {"Si": [2.22, 2.22, 2.22], "Ti": [2.7, 2.7, 2.71, 2.71, 2.71, 2.71]}, "guest's Bader charge, e": 0.78, "guest's Bader volume, Å³": 2.7, "guest's moment, μB": 0.0, "relaxation volume, Å³": 8.9, "atoms around the guest (x y z from it, Å)": "Si -1.70 1.42 0.00; Si -0.36 -2.19 0.00; Si 2.11 0.70 0.00; Ti 0.00 1.77 2.03; Ti 0.00 1.77 -2.03; Ti 1.54 -0.92 2.03; Ti 1.54 -0.92 -2.03; Ti -1.56 -0.91 2.03; Ti -1.56 -0.91 -2.03; C -0.01 -0.02 3.11; C -0.01 -0.02 -3.11", "strain energy of the fixed cell, eV": 0.02}}}, "run_times": ["r²SCAN relaxation of the perfect supercell, in our DFT code (192 atoms): 189 s on 16 vCPUs (AMD EPYC).", "r²SCAN single points at the full cutoff, on the fine mesh with a search for lower electronic states, and on the coarse mesh, in our DFT code (192 atoms): 1,131 s on 32 vCPUs (AMD EPYC).", "single points in PBEsol, RPBE, optB86b-vdW, in our DFT code (192 atoms): 349 s on 8 vCPUs (AMD EPYC).", "relaxations of a reference crystal or molecule in each functional, in our DFT code, 10 runs (2 to 12 atoms): 4 to 38 s each on 8 vCPUs (AMD EPYC).", "a search for single sites' forms with the learned potential PET-OMat-S 1.0, which only proposes structures, 2 runs (192 atoms): 94 to 178 s each on 4 vCPUs (AMD EPYC, Intel Xeon).", "r²SCAN relaxations of one site, in our DFT code, 2 runs (192 atoms): 303 to 588 s each on 8 vCPUs (AMD EPYC 9755).", "r²SCAN single points at the full cutoff, on the fine mesh with a search for lower electronic states, and on the coarse mesh, in our DFT code, 7 runs (192 to 193 atoms): 47 to 70 s each on one H100.", "single points in PBEsol, RPBE, optB86b-vdW, in our DFT code, 3 runs (192 to 193 atoms): 13 to 64 s each on one H100.", "a search for forms and paths with the learned potential PET-OMat-S 1.0, which only proposes structures (193 atoms): 1,274 s on 8 vCPUs (AMD EPYC).", "a stretch of the search for the lowest path, which is many r²SCAN relaxations and elastic bands, in our DFT code (193 atoms): 211 s on one H100."]}